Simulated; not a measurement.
{"series": "Pairs of La on a site of Al with a defect on a site of Al in α-Al2O3, at the charge +1", "what_changes": "the partner", "about": "These values are gathered from the members' own records, and the series may have further members that aren't given here. A pair of members is compared in the methods that have both. The methods disagree on it if two put it in opposite orders, each by more than any stated margin, and it's otherwise too close to tell if one is within that margin. Signs are counted likewise. A percentage is null where the mean size is within the margin. Agreement between methods doesn't show that they're right.", "quantities": [{"quantity": "the relaxation volume with the Fermi level tied to the conduction band's edge, in Å³", "methods_and_checks": ["Plane-wave PAW DFT, from supercells' stresses, with each method on its own lattice. Against measurements, and as a share of their mean size, HSE06 missed the volumes of 12 dopants in Si, Ge, GaAs and diamond by 20% on average, the pressure shifts of 16 levels in Si, Ge, GaAs and InP by 19%, and the traceless dipoles of 6 defects in Si and diamond by 26%, with every clear sign right. Most of those levels' shifts are largely the band's own. No other host was checked, and so no oxide or nitride."], "members": [{"member": "C on a site of Al", "HSE06": 28.2, "DD-r²SCAN": 27.7, "r²SCAN": 28.2}, {"member": "Ga on a site of Al", "HSE06": 29.6, "DD-r²SCAN": 29.6, "r²SCAN": 28.9}, {"member": "Ge on a site of Al", "HSE06": 27.3, "DD-r²SCAN": 26.9, "r²SCAN": 27.6}, {"member": "Hf on a site of Al", "HSE06": 36.6, "DD-r²SCAN": 36.5, "r²SCAN": 36.7}, {"member": "La on a site of Al", "HSE06": 43.3, "DD-r²SCAN": 43.4, "r²SCAN": 43.2}, {"member": "Si on a site of Al", "HSE06": 22.9, "DD-r²SCAN": 22.8, "r²SCAN": 23.1}, {"member": "Y on a site of Al", "HSE06": 37.9, "DD-r²SCAN": 37.7, "r²SCAN": 37.9}, {"member": "Zr on a site of Al", "HSE06": 36.9, "DD-r²SCAN": 36.8, "r²SCAN": 37.3}], "agreement": {"margin": 0.7, "all methods": {"on_each_member's_sign": {"agree": 8, "disagree": 0}, "on_each_pair's_order": {"agree": 24, "disagree": 0, "too_close_to_tell": 4}}, "DD-r²SCAN against HSE06": {"on_each_member's_sign": {"agree": 8, "disagree": 0}, "on_each_pair's_order": {"agree": 27, "disagree": 0, "too_close_to_tell": 1}, "mean_difference": -0.162, "mean_absolute_difference_as_percent_of_the_mean_size": 0.6, "mean_absolute_difference_in_changes_between_members_as_percent_of_their_mean_size": 2.8}, "r²SCAN against HSE06": {"on_each_member's_sign": {"agree": 8, "disagree": 0}, "on_each_pair's_order": {"agree": 24, "disagree": 0, "too_close_to_tell": 4}, "mean_difference": 0.025, "mean_absolute_difference_as_percent_of_the_mean_size": 0.7, "mean_absolute_difference_in_changes_between_members_as_percent_of_their_mean_size": 4.5}}}]}